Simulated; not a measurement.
{"formula": "BaPm2F8", "space_group": "C2/m", "property": "effective masses", "method": {"name": "r²SCAN without spin–orbit coupling or phonons, as the bare bands' conductivity masses, averaged over each edge's carriers at 300 K", "program": "Our DFT code and BoltzTraP2 26.3.1"}, "notes": ["A carrier's mass is the harmonic mean over directions.", "The distance to the next band is the least at one k-point, among the states within 0.1 eV of the edge.", "Real 4f levels, which are left out, can lie within the gap, and then take the place of a band edge.", "Coordinates of k are in the reciprocal axes of the conventional cell.", "The remaining notes are on the crystal's structure and ground state.", "Pm is calculated as trivalent, with its 4f electrons held in the core, so their moment and levels are left out. Its PAW file is pslibrary's, regenerated with an added f projector that was set by agreement with VASP.", "The gap in r²SCAN is usually too narrow, but the 4f levels that are left out, above all Pr's and Tb's, can really lie inside a wide gap, and make the real one narrower still."], "caution": "Some of these results are doubtful; see the notes after them.", "values": {"electron_mass_mₑ": 1.2, "electron_masses_by_direction_mₑ": {"at 25° from [101]": 0.95, "at 3° from [10−1]": 1.2, "along b": 1.5}, "electron_density_of_states_mass_mₑ": 1.1, "effective_density_of_conduction_states_at_300_K_per_cm3": 2.9e+19, "conduction_bottom_at": "Γ", "distance_to_the_next_conduction_band_eV": 0.5, "hole_mass_mₑ": 11, "hole_masses_by_direction_mₑ": {"at 19° from a": 6.3, "along b": 15, "at 19° from the normal to the ab plane": 27}, "hole_density_of_states_mass_mₑ": 11, "effective_density_of_valence_states_at_300_K_per_cm3": 8.8e+20, "valence_top_at": "zone-boundary point k = (0, 1, 0.5)", "distance_to_the_next_valence_band_eV": 0.08}, "structure": {"cell": {"a": 7.172, "b": 10.75, "c": 4.359, "beta": 100.92}, "sites": [["Ba", "2a", 0, 0, 0], ["Pm", "4h", 0, 0.3232, 0.5], ["F", "4g", 0, 0.2516, 0], ["F", "4i", 0.3842, 0, 0.2123], ["F", "8j", 0.1866, 0.1376, 0.5643]], "relaxed_in": "r²SCAN", "starting_structure": "a guess, made by putting other elements into another crystal's structure, and relaxing or resizing it with learned potentials"}, "ground_state": {"method": "r²SCAN", "program": "our DFT code", "energy_above_hull_meV_per_atom": 7, "magnetic_order_without_4f_moments": "none"}, "notes_on_the_results": {"notes": ["HSE06 puts the valence top at Γ, so the holes' masses may differ from these."], "on_the_method": {"known_error": "We have no test on bands as narrow as its holes', whose masses depend strongly on the functional, and whose real carriers often hop as small polarons."}}, "run_times": {"this_property": ["Our DFT code, r²SCAN single point with band energies, 5 runs (11 atoms, 72 k-points): from 8 s (bands at 134 k-points) to 13 s (bands at 320 k-points) on 16 vCPUs (Intel Xeon), summing to 53 s.", "BoltzTraP2, band interpolation and Boltzmann transport (11 atoms, 8 bands, 494 irreducible k-points): 10 s on 4 vCPUs (Intel Xeon).", "Together these used 15 vCPU-minutes."]}}